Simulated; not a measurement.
{"material": "amorphous Si₅₇Al₄₃ oxide", "family": "silicate, aluminate and oxynitride glasses", "design": {"Al": 43, "Mg": 0, "Sr": 0, "La": 0, "Y": 0, "Sc": 0, "Ta": 0, "Ti": 0, "nitrogen": 0}, "nominal_atomic_percent": {"Si": 20.47, "Al": 15.44, "O": 64.09}, "method": "One small cell of this glass, which a learned potential quenched from the melt. r²SCAN in the DFT code relaxed the atoms without spin, in a cell whose volume the potential had set, and HSE06 was run on the result. A gap lies between a cell's highest filled and lowest empty levels at Γ, so tail and defect states count. The formation energy is from the elements' crystals and O₂ and N₂ molecules, with no correction. The quench is many orders of magnitude faster than any real melt's, and the glass has no hydrogen or pores, so a deposited film may be denser or lighter. This composition may crystallise or unmix when it is really melted.", "check_against_measurements": "None of these values has been checked against measurements.", "atoms_in_the_cell": {"Al": 12, "O": 50, "Si": 16}, "shows_crystalline_order": false, "formation_energy_ev_per_atom": -2.972, "r2scan_gap_ev": 4.422, "hse06_gap_ev": 5.536, "relaxation": {"converged": true, "steps": 5, "energy_change_ev": -0.108, "largest_force_left_ev_per_angstrom": 0.025}, "structure_from_the_learned_potential": {"cubic_cell_side_angstrom": 10.276, "positions_angstrom": {"Al": [[9.189, 6.004, 4.748], [4.737, 7.157, 2.198], [6.096, 1.478, 6.137], [4.147, 2.375, 8.074], [7.559, 9.489, 7.89], [1.941, 8.753, 1.463], [1.078, 2.125, 5.674], [9.604, 3.915, 7.278], [3.296, 7.614, 4.387], [8.538, 0.262, 5.024], [0.263, 0.469, 7.596], [7.225, 6.367, 7.946]], "O": [[10.067, 4.348, 0.939], [10.032, 1.669, 4.582], [2.541, 6.493, 8.08], [0.308, 8.899, 2.06], [8.171, 8.481, 1.047], [3.142, 7.927, 2.606], [1.721, 2.581, 1.022], [5.607, 8.239, 1.225], [2.405, 0.101, 1.07], [3.127, 9.12, 7.981], [7.654, 6.786, 4.748], [0.657, 1.117, 9.432], [7.952, 4.537, 8.021], [9.69, 9.682, 6.176], [5.861, 3.295, 2.347], [3.317, 9.059, 5.375], [7.079, 10.241, 6.365], [8.347, 7.844, 7.525], [10.181, 2.225, 7.074], [3.3, 1.608, 9.357], [10.167, 6.945, 5.821], [0.664, 4.703, 7.946], [3.282, 3.878, 7.852], [8.979, 0.116, 8.539], [4.362, 0.946, 6.875], [3.874, 4.106, 3.822], [0.688, 8.524, 7.913], [6.055, 2.526, 7.798], [2.437, 6.141, 4.686], [1.832, 4.72, 2.512], [8.351, 2.411, 9.416], [7.766, 1.966, 5.25], [6.242, 4.636, 4.636], [7.606, 5.084, 1.458], [9.184, 4.241, 5.504], [5.305, 2.15, 4.749], [4.979, 5.597, 1.494], [2.026, 7.98, 10.181], [9.616, 5.76, 3.125], [9.071, 0.613, 1.042], [8.711, 3.334, 3.018], [2.161, 4.836, 10.095], [6.897, 6.819, 9.565], [5.05, 7.026, 4.104], [6.61, 9.369, 9.297], [6.142, 3.841, 10.014], [6.027, 6.35, 6.674], [1.672, 3.561, 4.99], [1.809, 0.69, 6.558], [8.488, 9.854, 3.434]], "Si": [[1.411, 4.164, 1.074], [9.823, 8.13, 6.79], [2.4, 4.666, 4.048], [3.224, 10.033, 6.645], [6.108, 4.496, 1.258], [8.904, 2.888, 4.534], [9.268, 1.114, 9.828], [2.123, 1.322, 0.116], [6.803, 8.203, 0.164], [9.01, 4.69, 2.118], [6.196, 6.221, 5.056], [2.182, 4.928, 8.457], [7.102, 3.318, 8.843], [2.144, 7.965, 8.608], [9.094, 9.472, 1.972], [5.329, 3.485, 3.892]]}}, "structure_relaxed_by_dft": {"cubic_cell_side_angstrom": 10.276, "positions_angstrom": {"Al": [[9.205, 6.034, 4.716], [4.753, 7.167, 2.197], [6.094, 1.487, 6.124], [4.133, 2.383, 8.089], [7.545, 9.502, 7.881], [1.925, 8.732, 1.478], [1.078, 2.122, 5.65], [9.614, 3.92, 7.268], [3.305, 7.596, 4.393], [8.541, 0.275, 5.008], [0.265, 0.462, 7.607], [7.202, 6.375, 7.96]], "O": [[10.082, 4.359, 0.916], [10.027, 1.656, 4.567], [2.538, 6.506, 8.057], [0.304, 8.865, 2.12], [8.176, 8.467, 1.045], [3.143, 7.915, 2.61], [1.707, 2.576, 1.04], [5.601, 8.263, 1.219], [2.383, 0.077, 1.061], [3.11, 9.139, 8.019], [7.662, 6.789, 4.735], [0.651, 1.098, 9.426], [7.959, 4.511, 8.027], [9.673, 9.691, 6.179], [5.886, 3.283, 2.358], [3.318, 9.043, 5.398], [7.064, 10.247, 6.351], [8.333, 7.856, 7.514], [10.192, 2.23, 7.068], [3.285, 1.619, 9.361], [10.17, 6.951, 5.831], [0.662, 4.725, 7.934], [3.27, 3.882, 7.816], [8.969, 0.129, 8.529], [4.356, 0.946, 6.884], [3.884, 4.123, 3.795], [0.681, 8.548, 7.902], [6.061, 2.522, 7.813], [2.426, 6.133, 4.69], [1.828, 4.743, 2.501], [8.345, 2.397, 9.456], [7.76, 1.979, 5.235], [6.245, 4.635, 4.625], [7.62, 5.087, 1.469], [9.2, 4.248, 5.492], [5.271, 2.161, 4.766], [5.007, 5.601, 1.511], [1.971, 7.948, 10.187], [9.645, 5.792, 3.097], [9.092, 0.584, 1.05], [8.749, 3.354, 3.019], [2.181, 4.829, 10.074], [6.895, 6.823, 9.575], [5.051, 7.015, 4.115], [6.614, 9.37, 9.294], [6.133, 3.847, 10.019], [6.032, 6.334, 6.675], [1.675, 3.554, 4.969], [1.806, 0.689, 6.553], [8.462, 9.829, 3.44]], "Si": [[1.425, 4.165, 1.06], [9.808, 8.14, 6.787], [2.407, 4.664, 4.026], [3.223, 10.023, 6.662], [6.123, 4.492, 1.283], [8.911, 2.891, 4.525], [9.263, 1.086, 9.844], [2.123, 1.315, 0.135], [6.804, 8.217, 0.168], [9.041, 4.702, 2.11], [6.207, 6.213, 5.057], [2.188, 4.94, 8.439], [7.111, 3.307, 8.869], [2.133, 7.966, 8.622], [9.09, 9.44, 1.988], [5.329, 3.489, 3.885]]}}, "run_times": ["a learned potential's quench at 7 K/ps in LAMMPS, 4 melts to a run, 4 runs (401 atoms): 3,270 to 5,185 s each on 4 vCPUs (AMD EPYC, Intel Xeon).", "a learned potential's quench of 6 small cells in LAMMPS (78 atoms): 271 s on 4 vCPUs (AMD EPYC).", "r²SCAN relaxation, 6 runs (78 atoms): 25 to 45 s each on 16 vCPUs (AMD EPYC, Intel Xeon).", "r²SCAN single point, 6 runs (78 atoms): 5 to 14 s each on 16 vCPUs (AMD EPYC, Intel Xeon).", "HSE06 single point, 6 runs (78 atoms): 13 to 21 s each on 16 vCPUs (AMD EPYC, Intel Xeon)."]}